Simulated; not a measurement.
{"material": "I4/mcm Mo₂B(101) on P3₁21 Te(10-10)", "family": "metals on semiconductors and insulators", "design": {"substrate": "Te", "film": "Mo2B", "fit": 1}, "method": "One abrupt interface between two stoichiometric slabs in vacuum, at 0 K, with the film strained to the substrate. Indices are on the axes of each space group's standard setting. Each crystal was relaxed beforehand in r²SCAN+rVV10 in VASP. The learned potential PET-MAD ranked its faces and endings, and with D3 chose the arrangement, and but for magnetic metals and some other magnets set the film's thinning and inner displacements and each slab's far face, which DFT holds as they are. r²SCAN+rVV10 in our DFT code (PAW, 480 eV, dipole correction) relaxed up to 6 Å on each side of the interface, and the same atoms of each slab alone, for up to three pairs of endings. The values are those of the pair with the highest work of separation less the cost of its two cuts, which is the potential's less what the bare slabs gain in DFT. Band edges are those of the unstrained bulk crystals in HSE06, plus any spin–orbit shift from r²SCAN in VASP, lined up by the atoms' potentials in each slab's middle, and followed to the interface along any field there.", "check_against_measurements": {"summary": "The barriers were compared with published measurements on 249 pairs, whatever face was measured and with a pair's two barriers related by its measured gap, and were 0.45 eV off for electrons and 0.53 for holes (root mean square), with the largest misses on wide gaps. Their differences between two substrates under one metal beat predicting none, though for electrons only narrowly without the gaps of over 5 eV, but those between two metals on one substrate didn't: they were 0.44 eV off against 0.38, though 70% of those measured at 0.2 eV or more had the right sign. The works were compared with those of 62 pairs, mostly from liquid drops on ceramics or glass and then raised by 28% (the median by which the solid metals' calculated surface energies exceed their liquids' measured surface tensions), and were 0.76 J/m² too high on average, most of all on nitrides, SiC and diamond, and their differences were worse than predicting none (1.04 against 0.54 J/m²). The dipole is unchecked. Where two metals' barriers were calculated to differ by 0.65 eV or more, the measured difference was typically a third of that, so a ranking of metals is the calculation's, and may not hold in real contacts. The 25 electron barriers that were calculated at 0.6 eV or less, with 1.5 eV or more for holes, were 0.5 eV too low on average. About a fifth of the library was added after this comparison: most of its magnets, ordered alloys and semimetals, every crystal of over 24 atoms, and those with Pr, Nd or a noble gas. Eleven electron barriers with those metals, seven of them Cr's, were then 0.77 eV off, or 0.43 without Cr on BN, which was 2.2 eV too low. Three more were stopped unfinished.", "properties": {"electron barrier": {"bar": "missed, with an error in a change of substrate of 0.63 eV, against a bar of 0.40 and 1.31 for predicting no change", "least_change_taken_as_resolved": "0.65 eV"}, "hole barrier": {"bar": "missed, with an error in a change of substrate of 0.80 eV, against a bar of 0.40 and 1.71 for predicting no change", "least_change_taken_as_resolved": "0.8 eV"}}, "failed": {"a barrier's change between two metals on one substrate": "an error of 0.44 eV, against a bar of 0.40 and 0.38 for predicting no change", "work of separation": "an error in a change of 1.04 J/m², against a bar of 0.45 and 0.54 for predicting no change"}}, "known_limit": "Against measurements of liquid metals on crystals with a gap, this method's works of separation did worse than predicting no change. They are those of ideal, clean faces, and can be many times the measured ones, above all on diamond, SiC and nitrides.", "warnings": ["Nothing tests how far the two crystals would react in time, or whether this interface could be grown. Other faces, endings or oxygen contents can give very different values."], "caution": "Some of these results are doubtful; see the notes after them.", "substrate": {"formula": "Te", "space_group": "P3_121", "lattice_lengths_A": [4.467, 4.467, 5.95], "face": "(10-10)", "cells_in_the_ending": 1, "outer_planes_before_relaxing": "Te, Te at 1.0 Å, Te at 2.1 Å", "hse06_gap_eV": 0.41, "r2scan_rvv10_gap_without_spin_orbit_coupling_eV": 0.34, "spin_orbit_coupling_included": true, "bare_ionisation_energy_eV": 4.7, "bare_electron_affinity_eV": 4.29}, "film": {"formula": "Mo2B", "space_group": "I4/mcm", "lattice_lengths_A": [5.533, 5.533, 4.753], "face": "(101)", "cells_in_the_ending": 1, "outer_planes_before_relaxing": "MoB, Mo at 0.6 Å, MoB at 1.9 Å, Mo at 2.4 Å", "on_the_relaxed_bare_face": "each element's outermost atom lies at a depth of 0.0 Å for Mo and 0.0 Å for B", "note": "The lattice lengths are the unstrained crystal's, and the bare levels the strained film's.", "bare_work_function_eV": 4.27}, "fit": "4 cells of Mo₂B(101) on 3 of Te(10-10), with [1-1-1] along [1-210], in 79.7 Å² and 138 atoms; the film is strained by +1.5% and −2.7% in the plane and +0.4% along its normal", "values": {"electron_barrier_eV": 0.33, "hole_barrier_eV": 0.09, "work_of_separation_J_per_m2": 2.55, "shortest_distance_across_A": 2.26, "interface_dipole_eV": -0.35}, "standard_errors": {}, "definitions": {"electron_barrier_eV": "The substrate's conduction edge less the Fermi level.", "hole_barrier_eV": "The Fermi level less the substrate's valence edge.", "work_of_separation_J_per_m2": "The energy to part the interface into two relaxed slabs, with the film still strained.", "shortest_distance_across_A": "The shortest distance between an atom of the substrate and one of the film.", "interface_dipole_eV": "How far joining raises the film's levels against the substrate's, from where a common vacuum level puts them."}, "search": ["the learned potential PET-MAD, with D3's dispersion, relaxed 32 placings, and has a work of separation of 2.79 J/m² for this one", "Te ends, before relaxing and in one cell of its face, in Te, Te at 1.0 Å, Te at 2.1 Å", "Mo₂B ends, before relaxing and in one cell of its face, in MoB, Mo at 0.6 Å, MoB at 1.9 Å, Mo at 2.4 Å"], "other_endings": [], "bonding": "shortest distance across 2.26 Å (B–Te, the film's atom first); contacts within 1.17 times their covalent radii and 0.7 Å of both atoms' shortest: B–Te 5.0 per nm² at 2.26–2.58 Å, Mo–Te 25.1 per nm² at 2.63–3.22 Å", "structure": {"cell_A": [[4.467, 0.0, 0.0], [0.0, 17.851, 0.0], [0.0, 0.0, 48.0]], "symbols": "Te Te Te Te Te Te Te Te Te Te Te Te Te Te Te Te Te Te Te Te Te Te Te Te Te Te Te Te Te Te Te Te Te Te Te Te Te Te Te Te Te Te Te Te Te Te Te Te Te Te Te Te Te Te Mo B Mo Mo B Mo Mo B Mo Mo B Mo Mo B Mo Mo B Mo Mo B Mo Mo B Mo Mo B Mo Mo B Mo Mo B Mo Mo B Mo Mo B Mo Mo B Mo Mo B Mo Mo B Mo Mo B Mo Mo B Mo Mo B Mo Mo B Mo Mo B Mo Mo B Mo Mo B Mo Mo B Mo Mo B Mo Mo B Mo Mo B Mo Mo B Mo", "substrate_atoms": 54, "positions_from_the_learned_potential_A": [[2.75, 17.74, 6.76], [1.07, 1.9, 7.68], [2.82, 3.88, 8.79], [0.57, 17.84, 10.68], [3.28, 1.98, 11.7], [0.59, 3.97, 12.72], [2.83, 0.0, 14.54], [1.05, 1.98, 15.56], [2.83, 3.97, 16.59], [0.59, 0.0, 18.41], [3.28, 1.98, 19.43], [0.59, 3.97, 20.46], [2.83, 0.0, 22.28], [1.05, 1.98, 23.3], [3.3, 4.45, 24.53], [0.24, 0.78, 25.61], [0.72, 3.96, 27.89], [2.75, 6.83, 28.7], [2.75, 5.84, 6.76], [1.07, 7.85, 7.68], [2.82, 9.83, 8.79], [0.57, 5.94, 10.68], [3.28, 7.93, 11.7], [0.59, 9.92, 12.72], [2.83, 5.95, 14.54], [1.05, 7.93, 15.56], [2.83, 9.92, 16.59], [0.59, 5.95, 18.41], [3.28, 7.93, 19.43], [0.59, 9.92, 20.46], [2.83, 5.95, 22.28], [1.05, 7.93, 23.3], [3.21, 10.48, 24.62], [0.36, 6.66, 25.65], [0.54, 9.26, 28.15], [2.6, 11.98, 28.25], [2.75, 11.79, 6.76], [1.07, 13.8, 7.68], [2.82, 15.78, 8.79], [0.57, 11.89, 10.68], [3.28, 13.88, 11.7], [0.59, 15.87, 12.72], [2.83, 11.9, 14.54], [1.05, 13.88, 15.56], [2.83, 15.87, 16.59], [0.59, 11.9, 18.41], [3.28, 13.88, 19.43], [0.59, 15.87, 20.46], [2.83, 11.9, 22.28], [1.05, 13.88, 23.3], [3.28, 16.34, 24.55], [0.0, 12.81, 25.71], [0.48, 15.8, 28.65], [2.68, 1.26, 28.42], [3.16, 2.03, 41.24], [2.99, 4.35, 40.91], [0.82, 3.7, 40.79], [4.23, 5.83, 39.59], [2.03, 5.09, 39.42], [3.03, 3.04, 38.96], [0.78, 3.84, 37.81], [1.78, 1.79, 37.33], [2.93, 5.57, 37.22], [3.0, 3.23, 35.94], [0.79, 2.56, 35.84], [0.66, 4.96, 35.36], [2.89, 5.71, 34.16], [3.94, 3.62, 33.83], [1.72, 3.02, 33.61], [0.54, 5.11, 32.39], [2.72, 4.54, 32.0], [3.96, 2.48, 31.8], [1.71, 3.05, 30.42], [1.72, 5.33, 30.52], [3.94, 4.82, 30.08], [4.28, 15.42, 41.24], [4.11, 17.74, 40.91], [1.94, 17.08, 40.79], [0.88, 1.36, 39.59], [3.15, 0.63, 39.42], [4.15, 16.43, 38.96], [1.89, 17.23, 37.81], [2.89, 15.18, 37.33], [4.05, 1.1, 37.22], [4.12, 16.62, 35.94], [1.91, 15.95, 35.84], [1.78, 0.5, 35.36], [4.0, 1.24, 34.19], [0.58, 17.0, 33.82], [2.82, 16.41, 33.61], [1.65, 0.66, 32.41], [3.84, 0.09, 32.03], [0.56, 15.86, 31.77], [2.79, 16.42, 30.51], [2.88, 0.88, 30.63], [0.56, 0.39, 30.05], [0.93, 10.95, 41.24], [0.76, 13.28, 40.91], [3.05, 12.62, 40.79], [2.0, 14.75, 39.59], [4.26, 14.02, 39.42], [0.8, 11.97, 38.96], [3.01, 12.76, 37.81], [4.01, 10.71, 37.33], [0.7, 14.49, 37.22], [0.77, 12.16, 35.94], [3.02, 11.48, 35.84], [2.9, 13.89, 35.36], [0.65, 14.64, 34.19], [1.7, 12.55, 33.83], [3.96, 11.91, 33.62], [2.8, 14.04, 32.42], [0.55, 13.48, 32.1], [1.7, 11.39, 31.8], [3.94, 12.07, 30.59], [3.93, 14.3, 30.53], [1.69, 13.78, 30.13], [2.05, 6.49, 41.24], [1.87, 8.81, 40.91], [4.17, 8.16, 40.79], [3.12, 10.29, 39.59], [0.91, 9.56, 39.42], [1.91, 7.51, 38.96], [4.13, 8.3, 37.81], [0.66, 6.25, 37.33], [1.81, 10.03, 37.22], [1.88, 7.69, 35.94], [4.14, 7.02, 35.84], [4.01, 9.42, 35.36], [1.77, 10.15, 34.17], [2.83, 8.06, 33.81], [0.6, 7.5, 33.58], [3.88, 9.57, 32.35], [1.62, 9.03, 31.89], [2.78, 6.92, 31.73], [0.58, 7.53, 30.38], [0.6, 9.91, 30.54], [2.82, 9.54, 29.87]], "relaxed_positions_A": [[2.75, 17.74, 6.76], [1.07, 1.9, 7.68], [2.82, 3.88, 8.79], [0.57, 17.84, 10.68], [3.28, 1.98, 11.7], [0.59, 3.97, 12.72], [2.83, 0.0, 14.54], [1.05, 1.98, 15.56], [2.83, 3.97, 16.59], [0.59, 0.0, 18.41], [3.28, 1.98, 19.43], [0.59, 3.97, 20.46], [2.83, 0.0, 22.28], [1.05, 1.98, 23.3], [3.28, 4.43, 24.49], [0.35, 0.64, 25.54], [0.51, 3.74, 27.87], [2.74, 6.83, 28.73], [2.75, 5.84, 6.76], [1.07, 7.85, 7.68], [2.82, 9.83, 8.79], [0.57, 5.94, 10.68], [3.28, 7.93, 11.7], [0.59, 9.92, 12.72], [2.83, 5.95, 14.54], [1.05, 7.93, 15.56], [2.83, 9.92, 16.59], [0.59, 5.95, 18.41], [3.28, 7.93, 19.43], [0.59, 9.92, 20.46], [2.83, 5.95, 22.28], [1.05, 7.93, 23.3], [3.19, 10.48, 24.59], [0.43, 6.64, 25.62], [0.58, 9.29, 28.14], [2.69, 12.02, 28.22], [2.75, 11.79, 6.76], [1.07, 13.8, 7.68], [2.82, 15.78, 8.79], [0.57, 11.89, 10.68], [3.28, 13.88, 11.7], [0.59, 15.87, 12.72], [2.83, 11.9, 14.54], [1.05, 13.88, 15.56], [2.83, 15.87, 16.59], [0.59, 11.9, 18.41], [3.28, 13.88, 19.43], [0.59, 15.87, 20.46], [2.83, 11.9, 22.28], [1.05, 13.88, 23.3], [3.23, 16.22, 24.43], [0.06, 12.78, 25.72], [0.56, 15.84, 28.58], [2.78, 1.1, 28.37], [3.2, 2.11, 41.24], [3.02, 4.43, 40.92], [0.85, 3.78, 40.79], [4.27, 5.91, 39.59], [2.07, 5.18, 39.43], [3.07, 3.13, 38.97], [0.81, 3.92, 37.81], [1.81, 1.87, 37.33], [2.97, 5.65, 37.23], [3.03, 3.31, 35.94], [0.83, 2.64, 35.84], [0.7, 5.04, 35.37], [2.94, 5.77, 34.15], [4.03, 3.68, 33.85], [1.79, 3.1, 33.58], [0.59, 5.19, 32.38], [2.77, 4.61, 31.98], [4.02, 2.57, 31.79], [1.7, 3.09, 30.34], [1.81, 5.37, 30.51], [4.02, 4.88, 30.03], [4.32, 15.5, 41.24], [4.14, 17.82, 40.92], [1.97, 17.17, 40.79], [0.92, 1.45, 39.59], [3.18, 0.71, 39.43], [4.18, 16.52, 38.97], [1.93, 17.31, 37.81], [2.93, 15.26, 37.33], [4.08, 1.19, 37.23], [4.15, 16.7, 35.94], [1.94, 16.03, 35.84], [1.82, 0.58, 35.37], [4.06, 1.31, 34.16], [0.65, 17.07, 33.84], [2.89, 16.5, 33.56], [1.7, 0.73, 32.4], [3.89, 0.14, 32.01], [0.62, 15.93, 31.8], [2.84, 16.51, 30.37], [2.95, 0.99, 30.62], [0.63, 0.41, 30.05], [0.97, 11.04, 41.24], [0.79, 13.36, 40.92], [3.09, 12.71, 40.79], [2.04, 14.84, 39.59], [4.3, 14.1, 39.43], [0.83, 12.05, 38.97], [3.05, 12.85, 37.81], [4.05, 10.8, 37.33], [0.73, 14.57, 37.23], [0.8, 12.24, 35.94], [3.06, 11.57, 35.84], [2.93, 13.97, 35.37], [0.7, 14.72, 34.18], [1.75, 12.63, 33.82], [4.0, 12.01, 33.61], [2.84, 14.13, 32.4], [0.6, 13.55, 32.11], [1.76, 11.48, 31.79], [3.98, 12.14, 30.56], [4.01, 14.39, 30.46], [1.73, 13.82, 30.09], [2.08, 6.57, 41.24], [1.91, 8.9, 40.92], [4.2, 8.24, 40.79], [3.15, 10.37, 39.59], [0.95, 9.64, 39.43], [1.95, 7.59, 38.97], [4.16, 8.39, 37.81], [0.7, 6.33, 37.33], [1.85, 10.11, 37.23], [1.92, 7.78, 35.94], [4.18, 7.1, 35.84], [4.05, 9.51, 35.37], [1.82, 10.22, 34.14], [2.9, 8.12, 33.86], [0.66, 7.59, 33.54], [3.92, 9.63, 32.38], [1.66, 9.11, 31.87], [2.84, 7.03, 31.78], [0.59, 7.6, 30.38], [0.64, 9.96, 30.5], [2.84, 9.56, 29.86]], "largest_force_eV_per_A": 0.073}, "notes_on_the_results": {"warnings": ["The joined cell has rearranged, moving an atom of Te in Te by 3.8 Å, and another search could end elsewhere.", "The crystals have begun to react or mix, and the values include that. These atoms have lost at least half of their shortest bonds to their own crystal, and are bonded to the other: 1 Te of Te (from Te to B)."]}, "run_times": ["structure search with the learned potential PET-MAD and D3 (138 atoms): 194 s on 16 vCPUs (Intel Xeon).", "r²SCAN+rVV10 potentials and edges of a bulk crystal in our DFT code (3 atoms): 4 s on 16 vCPUs (AMD EPYC).", "HSE06 band edges of a bulk crystal in our DFT code (3 atoms): 7 s on 16 vCPUs (AMD EPYC).", "r²SCAN+rVV10 relaxation of a slab in our DFT code, 3 runs (54 to 138 atoms): 80 to 763 s each on 16 vCPUs (Intel Xeon).", "r²SCAN+rVV10 single point of a slab in our DFT code, 3 runs (54 to 138 atoms): 81 to 489 s each on 16 vCPUs (Intel Xeon)."]}